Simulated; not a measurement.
{"formula": "FrGaP", "space_group": "Immm", "property": "band gap", "method": {"name": "HSE06, without phonons or spin–orbit coupling, but for the values that name the coupling", "program": "dft", "known_error": "In our tests on 27 semiconductors to which it gave under 1 eV, HSE06 missed the measured gap by 0.2 eV on average."}, "notes": ["HSE06's band edges were sought on its k-mesh, at points where the ground state's bands lie at or near their edges, and where its own levels pointed to a narrower gap. So a place that symmetry doesn't fix is usually taken from those bands, and is only rough.", "The change that spin–orbit coupling makes to the gap is from HSE06 made self-consistent with it.", "Coordinates of k are in the reciprocal axes of the conventional cell.", "The remaining notes are on the crystal's structure and ground state.", "Nearly all the compounds of Fr from which the hull is built are copies of like elements' compounds, so a missing competing phase is likelier than usual."], "structure": {"cell": {"a": 3.856, "b": 9.651, "c": 10.775}, "sites": [["Fr", "4i", 0, 0, 0.1963], ["Ga", "4g", 0, 0.3716, 0], ["P", "4h", 0, 0.2586, 0.5]], "relaxed_in": "r²SCAN+rVV10", "starting_structure": "a guess, made by putting other elements into another crystal's structure, with its cell estimated from like compounds, by learned potentials and a fit to DFT's volumes"}, "values": {"band_gap_eV": 0.25, "gap_type": "indirect", "valence_top_at": "near k = (0, 0.54, 0.12)", "conduction_bottom_at": "near k = (0.51, 0, 0.04)", "least_direct_gap_eV": 1.17, "least_direct_gap_at": "zone-boundary point k = (0.5, 0, 0.5)", "band_gap_with_spin_orbit_eV": 0.25, "least_direct_gap_with_spin_orbit_eV": 1.17}, "ground_state": {"method": "r²SCAN+rVV10", "program": "dft", "energy_above_hull_meV_per_atom": 36, "band_gap_eV": 0.0, "band_gap_with_spin_orbit_eV": 0.0, "magnetic_order": "none"}, "run_times": {"this_property": ["HSE06 single point with band energies, 2 runs (6 atoms): 12 s (24 k-points, bands at 2 k-points) and 30 s (81 k-points, bands at 11 k-points) on 16 vCPUs (Intel Xeon).", "HSE06+SOC single point with band energies (6 atoms, 24 k-points, bands at 2 k-points): 3.9 min on 32 vCPUs (Intel Xeon).", "Together these used 2.3 vCPU-hours."]}}